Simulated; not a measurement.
{"formula": "CaY2Ni9", "space_group": "R3m", "property": "magnetocrystalline anisotropy and orbital moments", "method": {"name": "r²SCAN with spin–orbit coupling, in the projected form, by second variation, summed by tetrahedra, without the spins' canting", "program": "dft", "known_error": "On 20 ferromagnetic metals in our tests, given their measured structures and orders, it had the measured easy direction for 16 and the anisotropy constant within a factor of two for 10, but another order can reverse its sign. r²SCAN has no unique form for spins that can tilt. On 60 random magnets with small cells, in the DFT code but with smearing, older PAW data and coarser k-meshes, the spin–orbit part in its multicollinear form, which we trust less, differed from the projected form's by a median of 21%, and had the other sign for 6."}, "notes": ["The anisotropy is for 0 K, and includes the dipolar energy. We haven't tested the orbital moments against measurements.", "An element's sites are numbered as they come in the structure."], "caution": "Some of these results are doubtful; see the notes after them.", "structure": {"cell": {"a": 4.923, "c": 24.166}, "sites": [["Ca", "3a", 0, 0, 0], ["Y", "3a", 0, 0, 0.1383], ["Y", "3a", 0, 0, 0.2799], ["Ni", "3a", 0, 0, 0.4725], ["Ni", "3a", 0, 0, 0.6396], ["Ni", "3a", 0, 0, 0.8067], ["Ni", "9b", 0.1664, 0.8336, 0.5536], ["Ni", "9b", 0.1668, 0.8332, 0.3923]], "relaxed_in": "r²SCAN", "starting_structure": "a guess, made by putting other elements into another crystal's structure, and relaxing or resizing it with learned potentials"}, "values": {"anisotropy_constant_MJ_per_m3": -0.028, "anisotropy_energy_meV_per_magnetic_atom": -0.0037, "easy_plane_at_right_angles_to": "c", "direction_is_clear_of_the_k_point_error": false, "spin_magnetisation_T": 0.16, "orbital_moments_μB": {"spins along c": {"Y1": -0.005, "Y2": -0.002, "Ni1": 0.021, "Ni2": 0.011, "Ni3": 0.021, "Ni4": 0.022, "Ni5": 0.026}, "spins along a": {"Y1": -0.004, "Y2": -0.004, "Ni1": 0.028, "Ni2": 0.012, "Ni3": 0.03, "Ni4": 0.023, "Ni5": 0.027}}}, "ground_state": {"method": "r²SCAN", "program": "dft", "energy_above_hull_meV_per_atom": 6, "magnetic_order": "ferromagnetic", "kind_of_order_is_decided_in_this_method": false}, "notes_on_the_results": {"notes": ["Spin–orbit coupling is added to the collinear state by second variation. In r²SCAN the spin moments within atomic spheres are Ca −0.04, Y1 −0.06, Y2 −0.07, Ni1 0.39, Ni2 0.18, Ni3 0.39, Ni4 0.32, Ni5 0.37 μB.", "The spins come out lying in the plane at right angles to c. Along c they cost 0.0037 meV per magnetic atom more, so K = −0.0281 MJ/m³, to within about 0.0329 from the k-points and how they are summed. K is too near its error, so which direction is easier isn't settled.", "In meV per magnetic atom, the energy along a less that along c is made of −0.0050 from spin–orbit coupling in second variation with smearing, +0.0011 from removing the smearing and +0.0002 from the dipolar fields between the atoms (without a sample's shape). Half the change in each element's spin–orbit energy is Ca +0.0000, Y +0.0012, Ni −0.0057. That splits what two elements cause together equally between them, and would add up to the first part if second order were exact.", "Orbital moments are means over a site's atoms, projected on orthogonalised (Löwdin) atomic orbitals, in second variation, and positive where parallel to the atom's spin.", "The anisotropy field 2|K|/M would be 0.45 T, but no field, magnetic hardness or energy product is given as a value, since K's sign isn't settled.", "The dipolar part is summed over the spin density of the run without spin–orbit coupling. It leaves out each atom's field on itself, taking an atom to be all the points that lie nearest to it.", "In its projected form, r²SCAN sees the spin density only along the direction that is being tested, so a tilt of the spins away from that direction has no exchange field. Symmetry lets the spins cant when they lie along some of these directions. The projected form leaves out the energy of that canting, which can exceed the whole anisotropy, and reverse its sign.", "The finest k-mesh has 6,912 points. The directions' energies are summed on it by tetrahedra, which have no smearing but converge more slowly with the k-mesh. The density, the spin and orbital moments and the elements' shares have a Gaussian smearing of 0.1 eV. The PAW data and the cutoff, of 528 eV, are the defaults of the DFT code.", "The remaining notes are on the crystal's structure and ground state.", "Learned potentials relaxed some other structures of this formula and put them higher, and DFT didn't calculate them, so one may still be lower.", "The magnetic order is undecided, since the lowest states are too close to rank with confidence. DFT often gives a metal weak moments that the real one lacks, so this one's may not be real."]}, "run_times": {"this_property": ["r²SCAN single point (12 atoms, 256 k-points, spin-polarised): 2.1 min on 4 vCPUs (Intel Xeon).", "NumPy and SciPy, dipolar sum over the spin density: 9 s on 4 vCPUs (Intel Xeon).", "r²SCAN single point with force-theorem magnetic anisotropy, continued from the converged state, 2 runs (12 atoms, 256 k-points, spin-polarised): 11 min (2,048-point k-mesh for the non-self-consistent bands) and 24 min (6,912-point k-mesh for the non-self-consistent bands) on 4 vCPUs (Intel Xeon).", "Together these used 2.5 vCPU-hours."]}}